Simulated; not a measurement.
{"formula": "Fr2NaTlCl6", "space_group": "Fm-3m", "property": "Bader charges", "method": {"name": "r²SCAN+rVV10, with Bader's analysis of the density", "program": "our DFT code", "known_error": "In our tests on over 100 crystals, our DFT code's and VASP's mean charges of an element differed by 0.01 e in the median, and by about 0.3 e at most, in perchlorates, where our DFT code's match a calculation with all the electrons."}, "notes": ["A Bader charge is not an oxidation state: in a salt it's usually smaller, and in an alloy it also counts how the atoms share the space.", "Our own script averages the atoms' charges, and gives any maximum of the density on a bond between two like atoms of a non-metal or metalloid to those atoms.", "The values leave out spin–orbit coupling.", "The remaining notes are on the crystal's structure and ground state.", "Nearly all the compounds of Fr from which the hull is built are copies of like elements' compounds, so a missing competing phase is likelier than usual.", "The gap of a halide in r²SCAN+rVV10 is typically 25 to 35% too narrow, by our tests."], "values": {"mean_charges_e": {"Fr": 0.89, "Na": 0.88, "Tl": 1.42, "Cl": -0.68}, "mean_basin_volumes_Å3": {"Fr": 41.5, "Na": 8.8, "Tl": 17.1, "Cl": 32.0}}, "structure": {"cell": {"a": 10.638}, "sites": [["Fr", "8c", 0.25, 0.25, 0.25], ["Na", "4a", 0, 0, 0], ["Tl", "4b", 0.5, 0.5, 0.5], ["Cl", "24e", 0.2563, 0, 0]], "relaxed_in": "r²SCAN+rVV10", "starting_structure": "a guess, made by putting other elements into another crystal's structure, with its cell estimated from like compounds, by learned potentials and a fit to DFT's volumes"}, "ground_state": {"method": "r²SCAN+rVV10", "program": "our DFT code", "energy_above_hull_meV_per_atom": 0, "magnetic_order": "none"}, "run_times": {"this_property": ["Our DFT code, r²SCAN+rVV10 single point with Bader charges (10 atoms, 5×5×5 k-mesh): 29 s on 4 vCPUs (Intel Xeon)."]}}